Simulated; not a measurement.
{"material": "P2₁3 PdGa(100) on Cmc2₁ K₂S₃(100)", "family": "metals on semiconductors and insulators", "design": {"substrate": "K2S3", "film": "PdGa", "fit": 1}, "method": "One abrupt interface between two stoichiometric slabs in vacuum, at 0 K, with the film strained to the substrate. Indices are on the axes of each space group's standard setting. Each crystal was relaxed beforehand in r²SCAN+rVV10 in VASP. The learned potential PET-MAD ranked its faces and endings, and with D3 chose the arrangement, and but for magnetic metals and some other magnets set the film's thinning and inner displacements and each slab's far face, which DFT holds as they are. r²SCAN+rVV10 in our DFT code (PAW, 480 eV, dipole correction) relaxed up to 6 Å on each side of the interface, and the same atoms of each slab alone, for up to three pairs of endings. The values are those of the pair with the highest work of separation less the cost of its two cuts, which is the potential's less what the bare slabs gain in DFT. Band edges are those of the unstrained bulk crystals in HSE06, plus any spin–orbit shift from r²SCAN in VASP, lined up by the atoms' potentials in each slab's middle, and followed to the interface along any field there.", "check_against_measurements": {"summary": "The barriers were compared with published measurements on 249 pairs, whatever face was measured and with a pair's two barriers related by its measured gap, and were 0.45 eV off for electrons and 0.53 for holes (root mean square), with the largest misses on wide gaps. Their differences between two substrates under one metal beat predicting none, though for electrons only narrowly without the gaps of over 5 eV, but those between two metals on one substrate didn't: they were 0.44 eV off against 0.38, though 70% of those measured at 0.2 eV or more had the right sign. The works were compared with those of 62 pairs, mostly from liquid drops on ceramics or glass and then raised by 28% (the median by which the solid metals' calculated surface energies exceed their liquids' measured surface tensions), and were 0.76 J/m² too high on average, most of all on nitrides, SiC and diamond, and their differences were worse than predicting none (1.04 against 0.54 J/m²). The dipole is unchecked. Where two metals' barriers were calculated to differ by 0.65 eV or more, the measured difference was typically a third of that, so a ranking of metals is the calculation's, and may not hold in real contacts. The 25 electron barriers that were calculated at 0.6 eV or less, with 1.5 eV or more for holes, were 0.5 eV too low on average. About a fifth of the library was added after this comparison: most of its magnets, ordered alloys and semimetals, every crystal of over 24 atoms, and those with Pr, Nd or a noble gas. Eleven electron barriers with those metals, seven of them Cr's, were then 0.77 eV off, or 0.43 without Cr on BN, which was 2.2 eV too low. Three more were stopped unfinished.", "properties": {"electron barrier": {"bar": "missed, with an error in a change of substrate of 0.63 eV, against a bar of 0.40 and 1.31 for predicting no change", "least_change_taken_as_resolved": "0.65 eV"}, "hole barrier": {"bar": "missed, with an error in a change of substrate of 0.80 eV, against a bar of 0.40 and 1.71 for predicting no change", "least_change_taken_as_resolved": "0.8 eV"}}, "failed": {"a barrier's change between two metals on one substrate": "an error of 0.44 eV, against a bar of 0.40 and 0.38 for predicting no change", "work of separation": "an error in a change of 1.04 J/m², against a bar of 0.45 and 0.54 for predicting no change"}}, "known_limit": "Against measurements of liquid metals on crystals with a gap, this method's works of separation did worse than predicting no change. They are those of ideal, clean faces, and can be many times the measured ones, above all on diamond, SiC and nitrides.", "warnings": ["Nothing tests how far the two crystals would react in time, or whether this interface could be grown. Other faces, endings or oxygen contents can give very different values."], "caution": "Some of these results are doubtful; see the notes after them.", "substrate": {"formula": "K2S3", "space_group": "Cmc2_1", "lattice_lengths_A": [7.272, 9.871, 7.346], "face": "(100)", "cells_in_the_ending": 1, "outer_planes_before_relaxing": "S₂, K₄S₂ at 1.7 Å", "on_the_relaxed_bare_face": "each element's outermost atom lies at a depth of 0.0 Å for S and 1.3 Å for K", "hse06_gap_eV": 2.37, "r2scan_rvv10_gap_without_spin_orbit_coupling_eV": 1.57, "spin_orbit_coupling_included": false, "bare_ionisation_energy_eV": 5.59, "bare_electron_affinity_eV": 3.22}, "film": {"formula": "PdGa", "space_group": "P2_13", "lattice_lengths_A": [4.889, 4.889, 4.889], "face": "(100)", "cells_in_the_ending": 1, "outer_planes_before_relaxing": "PdGa, PdGa at 1.0 Å, PdGa at 2.5 Å", "on_the_relaxed_bare_face": "each element's outermost atom lies at a depth of 0.0 Å for Ga and 0.0 Å for Pd", "note": "The lattice lengths are the unstrained crystal's, and the bare levels the strained film's.", "bare_work_function_eV": 4.57}, "fit": "6 cells of PdGa(100) on 2 of K₂S₃(100), with [010] along [010], in 145.0 Å² and 220 atoms; the film is strained by +0.9% and +0.2% in the plane and −0.4% along its normal", "values": {"electron_barrier_eV": 1.12, "hole_barrier_eV": 1.24, "work_of_separation_J_per_m2": 0.73, "shortest_distance_across_A": 2.27, "interface_dipole_eV": 0.23}, "standard_errors": {}, "definitions": {"electron_barrier_eV": "The substrate's conduction edge less the Fermi level.", "hole_barrier_eV": "The Fermi level less the substrate's valence edge.", "work_of_separation_J_per_m2": "The energy to part the interface into two relaxed slabs, with the film still strained.", "shortest_distance_across_A": "The shortest distance between an atom of the substrate and one of the film.", "interface_dipole_eV": "How far joining raises the film's levels against the substrate's, from where a common vacuum level puts them."}, "search": ["the learned potential PET-MAD, with D3's dispersion, relaxed 32 placings, and has a work of separation of 0.84 J/m² for this one", "K₂S₃ ends, before relaxing and in one cell of its face, in S₂, K₄S₂ at 1.7 Å", "PdGa ends, before relaxing and in one cell of its face, in PdGa, PdGa at 1.0 Å, PdGa at 2.5 Å", "PdGa is chiral, and the search may have laid it in either hand"], "other_endings": [], "bonding": "shortest distance across 2.27 Å (Ga–S, the film's atom first); contacts within 1.17 times their covalent radii and 0.7 Å of both atoms' shortest: Ga–S 1.4 per nm² at 2.27–2.33 Å, Pd–S 4.1 per nm² at 2.34–2.55 Å, Ga–K 2.1 per nm² at 3.43–3.79 Å, Pd–K 2.1 per nm² at 3.56–3.98 Å", "structure": {"cell_A": [[0.0, 9.871, 0.0], [-14.693, 0.0, 0.0], [0.0, 0.0, 43.2]], "symbols": "S S K K K K S S S S S S K K K K S S S S S S K K K K S S S S S S K K K K S S S S S S K K K K S S S S S S K K K K S S S S S S K K K K S S S S S S K K K K S S S S S S K K K K S S S S S S K K K K S S S S Pd Ga Ga Pd Pd Ga Ga Pd Pd Ga Ga Pd Pd Ga Ga Pd Pd Ga Ga Pd Pd Ga Ga Pd Pd Ga Ga Pd Pd Ga Ga Pd Pd Ga Ga Pd Pd Ga Ga Pd Pd Ga Ga Pd Pd Ga Ga Pd Pd Ga Ga Pd Pd Ga Ga Pd Pd Ga Ga Pd Pd Ga Ga Pd Pd Ga Ga Pd Pd Ga Ga Pd Pd Ga Ga Pd Pd Ga Ga Pd Pd Ga Ga Pd Pd Ga Ga Pd Pd Ga Ga Pd Pd Ga Ga Pd Pd Ga Ga Pd Pd Ga Ga Pd Pd Ga Ga Pd Pd Ga Ga Pd Pd Ga Ga Pd Pd Ga Ga Pd", "substrate_atoms": 100, "positions_from_the_learned_potential_A": [[-0.94, 2.92, 6.68], [-4.61, 6.96, 6.68], [-3.61, 9.24, 8.54], [-14.62, 0.63, 8.52], [-1.84, 5.8, 8.03], [-5.51, 4.07, 8.03], [-5.9, 7.16, 8.28], [-2.22, 2.71, 8.29], [-4.85, 6.55, 10.0], [-1.17, 3.32, 10.0], [-1.16, 8.18, 10.25], [-4.83, 1.7, 10.25], [-3.65, 4.24, 11.92], [-14.67, 5.63, 11.92], [-2.03, 1.02, 11.96], [-5.7, 8.85, 11.97], [-6.03, 2.06, 11.93], [-2.35, 7.8, 11.93], [-4.86, 1.58, 13.6], [-1.19, 8.29, 13.6], [-1.19, 3.35, 13.91], [-4.86, 6.52, 13.91], [-3.68, 9.14, 15.57], [-0.01, 0.73, 15.57], [-2.04, 5.97, 15.57], [-5.72, 3.9, 15.57], [-6.04, 6.97, 15.57], [-2.36, 2.9, 15.57], [-4.86, 6.52, 17.24], [-1.19, 3.35, 17.24], [-1.19, 8.29, 17.54], [-4.86, 1.58, 17.54], [-3.75, 4.2, 18.95], [-14.65, 5.62, 19.19], [-1.95, 1.02, 19.33], [-5.65, 8.82, 19.19], [-6.0, 2.0, 19.26], [-2.29, 7.78, 19.25], [-4.86, 1.45, 20.93], [-1.1, 8.18, 20.95], [-1.62, 3.7, 21.04], [-4.87, 6.42, 20.96], [-3.33, 9.34, 22.96], [-14.16, 0.11, 23.22], [-1.23, 5.84, 23.28], [-4.44, 3.94, 22.78], [-5.74, 7.21, 22.64], [-1.64, 2.48, 22.69], [-4.4, 6.7, 24.26], [-14.66, 3.03, 23.81], [-8.28, 2.92, 6.68], [-11.96, 6.96, 6.68], [-10.95, 9.24, 8.54], [-7.27, 0.63, 8.52], [-9.18, 5.8, 8.03], [-12.86, 4.07, 8.03], [-13.24, 7.16, 8.28], [-9.56, 2.71, 8.29], [-12.2, 6.55, 10.0], [-8.52, 3.32, 10.0], [-8.5, 8.18, 10.25], [-12.17, 1.7, 10.25], [-11.0, 4.24, 11.92], [-7.32, 5.63, 11.92], [-9.37, 1.02, 11.96], [-13.05, 8.85, 11.97], [-13.38, 2.06, 11.93], [-9.7, 7.8, 11.93], [-12.21, 1.58, 13.6], [-8.53, 8.29, 13.6], [-8.53, 3.35, 13.91], [-12.21, 6.52, 13.91], [-11.03, 9.14, 15.57], [-7.36, 0.73, 15.57], [-9.39, 5.97, 15.57], [-13.06, 3.9, 15.57], [-13.38, 6.97, 15.57], [-9.71, 2.9, 15.57], [-12.21, 6.52, 17.24], [-8.53, 3.35, 17.24], [-8.53, 8.29, 17.54], [-12.21, 1.58, 17.54], [-11.06, 4.1, 19.16], [-7.34, 5.63, 19.09], [-9.29, 1.0, 19.31], [-13.1, 8.86, 19.14], [-13.45, 2.05, 19.17], [-9.65, 7.78, 19.23], [-12.37, 1.57, 20.87], [-8.36, 8.06, 20.87], [-9.07, 2.79, 22.06], [-12.07, 6.52, 20.97], [-10.73, 9.24, 22.38], [-7.11, 0.47, 23.09], [-8.52, 5.64, 23.13], [-11.94, 3.97, 22.91], [-12.91, 7.03, 22.77], [-9.82, 1.92, 23.84], [-11.27, 6.77, 24.22], [-6.8, 3.57, 24.7], [-7.62, 9.68, 36.47], [-5.21, 0.7, 36.52], [-7.54, 2.29, 35.85], [-5.11, 3.21, 35.64], [-4.11, 0.77, 34.14], [-6.58, 9.64, 34.15], [-4.13, 3.16, 33.28], [-6.54, 2.2, 33.21], [-7.55, 9.59, 31.81], [-5.04, 0.69, 31.75], [-7.51, 2.24, 30.85], [-5.11, 3.22, 30.81], [-4.09, 0.75, 29.37], [-6.57, 9.67, 29.32], [-4.09, 3.16, 28.48], [-6.58, 2.19, 28.37], [-7.56, 9.62, 26.93], [-5.1, 0.66, 26.75], [-7.88, 2.04, 25.99], [-4.97, 3.22, 26.15], [-12.52, 9.68, 36.47], [-10.11, 0.7, 36.52], [-12.43, 2.29, 35.85], [-10.01, 3.21, 35.64], [-9.01, 0.77, 34.14], [-11.48, 9.64, 34.15], [-9.03, 3.16, 33.28], [-11.44, 2.2, 33.21], [-12.44, 9.59, 31.81], [-9.94, 0.69, 31.75], [-12.39, 2.24, 30.87], [-9.97, 3.22, 30.81], [-8.99, 0.73, 29.38], [-11.48, 9.62, 29.32], [-9.05, 3.16, 28.36], [-11.42, 2.17, 28.48], [-12.49, 9.54, 26.93], [-10.06, 0.55, 26.86], [-12.59, 2.14, 26.19], [-10.22, 3.07, 26.0], [-2.72, 9.68, 36.47], [-0.32, 0.7, 36.52], [-2.64, 2.29, 35.85], [-0.21, 3.21, 35.64], [-13.91, 0.77, 34.14], [-1.69, 9.64, 34.15], [-13.93, 3.16, 33.28], [-1.65, 2.2, 33.21], [-2.65, 9.59, 31.81], [-0.15, 0.69, 31.75], [-2.62, 2.23, 30.87], [-0.2, 3.21, 30.85], [-13.87, 0.73, 29.39], [-1.69, 9.64, 29.33], [-13.96, 3.17, 28.49], [-1.62, 2.18, 28.47], [-2.66, 9.62, 26.93], [-0.21, 0.62, 26.83], [-2.72, 2.22, 26.11], [-0.32, 3.1, 26.11], [-7.62, 4.74, 36.47], [-5.21, 5.64, 36.52], [-7.54, 7.22, 35.85], [-5.11, 8.14, 35.64], [-4.11, 5.7, 34.14], [-6.58, 4.71, 34.15], [-4.13, 8.1, 33.28], [-6.54, 7.13, 33.21], [-7.55, 4.66, 31.81], [-5.04, 5.62, 31.75], [-7.51, 7.17, 30.86], [-5.11, 8.16, 30.81], [-4.09, 5.69, 29.4], [-6.59, 4.69, 29.29], [-4.15, 8.14, 28.42], [-6.55, 7.13, 28.42], [-7.53, 4.69, 26.86], [-5.03, 5.64, 26.87], [-7.64, 7.21, 26.1], [-5.21, 8.09, 26.04], [-12.52, 4.74, 36.47], [-10.11, 5.64, 36.52], [-12.43, 7.22, 35.85], [-10.01, 8.14, 35.64], [-9.01, 5.7, 34.14], [-11.48, 4.71, 34.15], [-9.03, 8.1, 33.28], [-11.44, 7.13, 33.21], [-12.44, 4.66, 31.81], [-9.94, 5.62, 31.75], [-12.4, 7.17, 30.86], [-9.99, 8.14, 30.8], [-8.97, 5.66, 29.33], [-11.45, 4.73, 29.35], [-9.05, 8.1, 28.42], [-11.46, 7.1, 28.38], [-12.47, 4.6, 27.03], [-10.01, 5.51, 26.8], [-12.66, 7.07, 26.1], [-10.01, 8.02, 26.03], [-2.72, 4.74, 36.47], [-0.32, 5.64, 36.52], [-2.64, 7.22, 35.85], [-0.21, 8.14, 35.64], [-13.91, 5.7, 34.14], [-1.69, 4.71, 34.15], [-13.93, 8.1, 33.28], [-1.65, 7.13, 33.21], [-2.65, 4.66, 31.81], [-0.15, 5.62, 31.75], [-2.64, 7.18, 30.89], [-0.21, 8.15, 30.85], [-13.88, 5.68, 29.39], [-1.67, 4.71, 29.35], [-13.94, 8.12, 28.5], [-1.66, 7.12, 28.52], [-2.63, 4.72, 26.99], [-0.16, 5.57, 26.81], [-2.6, 7.19, 26.13], [-0.26, 8.09, 26.12]], "relaxed_positions_A": [[-0.94, 2.92, 6.68], [-4.61, 6.96, 6.68], [-3.61, 9.24, 8.54], [-14.62, 0.63, 8.52], [-1.84, 5.8, 8.03], [-5.51, 4.07, 8.03], [-5.9, 7.16, 8.28], [-2.22, 2.71, 8.29], [-4.85, 6.55, 10.0], [-1.17, 3.32, 10.0], [-1.16, 8.18, 10.25], [-4.83, 1.7, 10.25], [-3.65, 4.24, 11.92], [-14.67, 5.63, 11.92], [-2.03, 1.02, 11.96], [-5.7, 8.85, 11.97], [-6.03, 2.06, 11.93], [-2.35, 7.8, 11.93], [-4.86, 1.58, 13.6], [-1.19, 8.29, 13.6], [-1.19, 3.35, 13.91], [-4.86, 6.52, 13.91], [-3.68, 9.14, 15.57], [-0.01, 0.73, 15.57], [-2.04, 5.97, 15.57], [-5.72, 3.9, 15.57], [-6.04, 6.97, 15.57], [-2.36, 2.9, 15.57], [-4.86, 6.52, 17.24], [-1.19, 3.35, 17.24], [-1.19, 8.29, 17.54], [-4.86, 1.58, 17.54], [-3.77, 4.18, 18.96], [-14.67, 5.64, 19.18], [-1.95, 1.03, 19.33], [-5.67, 8.8, 19.2], [-6.02, 1.99, 19.25], [-2.33, 7.79, 19.24], [-4.86, 1.44, 20.9], [-1.12, 8.17, 20.93], [-1.59, 3.69, 20.97], [-4.88, 6.37, 20.92], [-3.36, 9.36, 23.02], [-14.17, 0.1, 23.2], [-1.27, 5.81, 23.25], [-4.46, 3.91, 22.78], [-5.72, 7.23, 22.59], [-1.68, 2.46, 22.61], [-4.43, 6.66, 24.25], [-14.72, 2.99, 23.8], [-8.28, 2.92, 6.68], [-11.96, 6.96, 6.68], [-10.95, 9.24, 8.54], [-7.27, 0.63, 8.52], [-9.18, 5.8, 8.03], [-12.86, 4.07, 8.03], [-13.24, 7.16, 8.28], [-9.56, 2.71, 8.29], [-12.2, 6.55, 10.0], [-8.52, 3.32, 10.0], [-8.5, 8.18, 10.25], [-12.17, 1.7, 10.25], [-11.0, 4.24, 11.92], [-7.32, 5.63, 11.92], [-9.37, 1.02, 11.96], [-13.05, 8.85, 11.97], [-13.38, 2.06, 11.93], [-9.7, 7.8, 11.93], [-12.21, 1.58, 13.6], [-8.53, 8.29, 13.6], [-8.53, 3.35, 13.91], [-12.21, 6.52, 13.91], [-11.03, 9.14, 15.57], [-7.36, 0.73, 15.57], [-9.39, 5.97, 15.57], [-13.06, 3.9, 15.57], [-13.38, 6.97, 15.57], [-9.71, 2.9, 15.57], [-12.21, 6.52, 17.24], [-8.53, 3.35, 17.24], [-8.53, 8.29, 17.54], [-12.21, 1.58, 17.54], [-11.06, 4.08, 19.2], [-7.37, 5.62, 19.11], [-9.32, 1.01, 19.31], [-13.12, 8.86, 19.14], [-13.47, 2.05, 19.15], [-9.67, 7.79, 19.23], [-12.38, 1.56, 20.86], [-8.36, 8.05, 20.86], [-9.07, 2.88, 21.97], [-12.09, 6.51, 20.93], [-10.76, 9.2, 22.36], [-7.17, 0.54, 23.05], [-8.52, 5.66, 23.19], [-12.02, 3.99, 22.88], [-12.97, 7.01, 22.71], [-9.91, 1.96, 23.69], [-11.31, 6.78, 24.23], [-6.81, 3.49, 24.72], [-7.61, 9.69, 36.49], [-5.2, 0.71, 36.54], [-7.52, 2.3, 35.87], [-5.1, 3.21, 35.66], [-4.1, 0.77, 34.16], [-6.57, 9.65, 34.17], [-4.12, 3.17, 33.3], [-6.53, 2.21, 33.23], [-7.53, 9.6, 31.83], [-5.03, 0.7, 31.77], [-7.5, 2.25, 30.87], [-5.12, 3.25, 30.82], [-4.07, 0.78, 29.4], [-6.57, 9.66, 29.34], [-4.06, 3.19, 28.53], [-6.52, 2.18, 28.36], [-7.56, 9.59, 26.96], [-5.09, 0.64, 26.81], [-7.86, 2.04, 26.12], [-4.94, 3.25, 26.18], [-12.51, 9.69, 36.49], [-10.1, 0.71, 36.54], [-12.42, 2.3, 35.87], [-9.99, 3.21, 35.66], [-9.0, 0.77, 34.16], [-11.47, 9.65, 34.17], [-9.02, 3.17, 33.3], [-11.43, 2.21, 33.23], [-12.43, 9.6, 31.83], [-9.93, 0.7, 31.77], [-12.38, 2.25, 30.87], [-9.97, 3.25, 30.81], [-8.96, 0.77, 29.41], [-11.46, 9.63, 29.33], [-9.03, 3.19, 28.4], [-11.38, 2.15, 28.44], [-12.49, 9.56, 26.95], [-10.05, 0.53, 26.84], [-12.58, 2.15, 26.19], [-10.2, 3.04, 25.94], [-2.71, 9.69, 36.49], [-0.3, 0.71, 36.54], [-2.63, 2.3, 35.87], [-0.2, 3.21, 35.66], [-13.9, 0.77, 34.16], [-1.67, 9.65, 34.17], [-13.92, 3.17, 33.3], [-1.63, 2.21, 33.23], [-2.64, 9.6, 31.83], [-0.13, 0.7, 31.77], [-2.61, 2.24, 30.89], [-0.21, 3.23, 30.86], [-13.85, 0.77, 29.41], [-1.68, 9.65, 29.34], [-13.93, 3.18, 28.51], [-1.6, 2.16, 28.46], [-2.66, 9.63, 26.93], [-0.21, 0.61, 26.83], [-2.69, 2.25, 26.15], [-0.29, 3.14, 26.11], [-7.61, 4.75, 36.49], [-5.2, 5.65, 36.54], [-7.52, 7.23, 35.87], [-5.1, 8.15, 35.66], [-4.1, 5.71, 34.16], [-6.57, 4.72, 34.17], [-4.12, 8.11, 33.3], [-6.53, 7.14, 33.23], [-7.53, 4.67, 31.83], [-5.03, 5.63, 31.77], [-7.5, 7.18, 30.87], [-5.11, 8.18, 30.82], [-4.06, 5.73, 29.41], [-6.58, 4.71, 29.33], [-4.13, 8.16, 28.45], [-6.51, 7.1, 28.42], [-7.51, 4.68, 26.87], [-5.0, 5.66, 26.87], [-7.6, 7.2, 26.11], [-5.21, 8.13, 26.02], [-12.51, 4.75, 36.49], [-10.1, 5.65, 36.54], [-12.42, 7.23, 35.87], [-9.99, 8.15, 35.66], [-9.0, 5.71, 34.16], [-11.47, 4.72, 34.17], [-9.02, 8.11, 33.3], [-11.43, 7.14, 33.23], [-12.43, 4.67, 31.83], [-9.93, 5.63, 31.77], [-12.39, 7.19, 30.88], [-10.0, 8.16, 30.82], [-8.94, 5.7, 29.35], [-11.45, 4.72, 29.37], [-9.03, 8.13, 28.47], [-11.42, 7.09, 28.37], [-12.45, 4.59, 27.04], [-10.0, 5.48, 26.83], [-12.64, 7.09, 26.11], [-9.97, 7.99, 26.03], [-2.71, 4.75, 36.49], [-0.3, 5.65, 36.54], [-2.63, 7.23, 35.87], [-0.2, 8.15, 35.66], [-13.9, 5.71, 34.16], [-1.67, 4.72, 34.17], [-13.92, 8.11, 33.3], [-1.63, 7.14, 33.23], [-2.64, 4.67, 31.83], [-0.13, 5.63, 31.77], [-2.61, 7.19, 30.91], [-0.21, 8.18, 30.86], [-13.85, 5.71, 29.41], [-1.65, 4.71, 29.36], [-13.9, 8.13, 28.53], [-1.61, 7.11, 28.5], [-2.61, 4.75, 27.0], [-0.14, 5.58, 26.85], [-2.63, 7.22, 26.14], [-0.26, 8.09, 26.12]], "largest_force_eV_per_A": 0.023}, "notes_on_the_results": {"warnings": ["The joined cell has rearranged, moving an atom of S in K₂S₃ by 1.7 Å, and another search could end elsewhere.", "The crystals have begun to react or mix, and the values include that. These atoms have lost at least half of their shortest bonds to their own crystal, and are bonded to the other: 1 S of K₂S₃ (from S to Pd) and 1 S of K₂S₃ (from S to Ga)."]}, "run_times": ["structure search with the learned potential PET-MAD and D3 (220 atoms): 486 s on 16 vCPUs (AMD EPYC).", "r²SCAN+rVV10 potentials and edges of a bulk crystal in our DFT code (10 atoms): 6 s on 16 vCPUs (AMD EPYC).", "HSE06 band edges of a bulk crystal in our DFT code (10 atoms): 12 s on 16 vCPUs (AMD EPYC).", "r²SCAN+rVV10 relaxation of a slab in our DFT code, 3 runs (100 to 220 atoms): 84 to 2,050 s each on 16 vCPUs (AMD EPYC, Intel Xeon).", "r²SCAN+rVV10 single point of a slab in our DFT code (220 atoms): 341 s on 60 vCPUs (AMD EPYC).", "r²SCAN+rVV10 single point of a slab in our DFT code, 2 runs (100 to 120 atoms): 59 to 121 s each on 16 vCPUs (AMD EPYC)."]}